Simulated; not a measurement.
{"material": "P6/mmm YbSi₂(11-20) on I-4 BPO₄(100)", "family": "metals on semiconductors and insulators", "design": {"substrate": "BPO4", "film": "YbSi2", "fit": 1}, "method": "One abrupt interface between two stoichiometric slabs in vacuum, at 0 K, with the film strained to the substrate. Indices are on the axes of each space group's standard setting. Each crystal was relaxed beforehand in r²SCAN+rVV10 in VASP. The learned potential PET-MAD ranked its faces and endings, and with D3 chose the arrangement, and but for magnetic metals and some other magnets set the film's thinning and inner displacements and each slab's far face, which DFT holds as they are. r²SCAN+rVV10 in our DFT code (PAW, 480 eV, dipole correction) relaxed up to 6 Å on each side of the interface, and the same atoms of each slab alone, for up to three pairs of endings. The values are those of the pair with the highest work of separation less the cost of its two cuts, which is the potential's less what the bare slabs gain in DFT. Band edges are those of the unstrained bulk crystals in HSE06, plus any spin–orbit shift from r²SCAN in VASP, lined up by the atoms' potentials in each slab's middle, and followed to the interface along any field there.", "check_against_measurements": {"summary": "The barriers were compared with published measurements on 249 pairs, whatever face was measured and with a pair's two barriers related by its measured gap, and were 0.45 eV off for electrons and 0.53 for holes (root mean square), with the largest misses on wide gaps. Their differences between two substrates under one metal beat predicting none, though for electrons only narrowly without the gaps of over 5 eV, but those between two metals on one substrate didn't: they were 0.44 eV off against 0.38, though 70% of those measured at 0.2 eV or more had the right sign. The works were compared with those of 62 pairs, mostly from liquid drops on ceramics or glass and then raised by 28% (the median by which the solid metals' calculated surface energies exceed their liquids' measured surface tensions), and were 0.76 J/m² too high on average, most of all on nitrides, SiC and diamond, and their differences were worse than predicting none (1.04 against 0.54 J/m²). The dipole is unchecked. Where two metals' barriers were calculated to differ by 0.65 eV or more, the measured difference was typically a third of that, so a ranking of metals is the calculation's, and may not hold in real contacts. The 25 electron barriers that were calculated at 0.6 eV or less, with 1.5 eV or more for holes, were 0.5 eV too low on average. About a fifth of the library was added after this comparison: most of its magnets, ordered alloys and semimetals, every crystal of over 24 atoms, and those with Pr, Nd or a noble gas. Eleven electron barriers with those metals, seven of them Cr's, were then 0.77 eV off, or 0.43 without Cr on BN, which was 2.2 eV too low. Three more were stopped unfinished.", "properties": {"electron barrier": {"bar": "missed, with an error in a change of substrate of 0.63 eV, against a bar of 0.40 and 1.31 for predicting no change", "least_change_taken_as_resolved": "0.65 eV"}, "hole barrier": {"bar": "missed, with an error in a change of substrate of 0.80 eV, against a bar of 0.40 and 1.71 for predicting no change", "least_change_taken_as_resolved": "0.8 eV"}}, "failed": {"a barrier's change between two metals on one substrate": "an error of 0.44 eV, against a bar of 0.40 and 0.38 for predicting no change", "work of separation": "an error in a change of 1.04 J/m², against a bar of 0.45 and 0.54 for predicting no change"}}, "warnings": ["Nothing tests how far the two crystals would react in time, or whether this interface could be grown. Other faces, endings or oxygen contents can give very different values."], "caution": "Some of these results are doubtful; see the notes after them.", "substrate": {"formula": "BPO4", "space_group": "I-4", "lattice_lengths_A": [4.308, 4.308, 6.648], "face": "(100)", "cells_in_the_ending": 1, "outer_planes_before_relaxing": "O, O at 0.5 Å, BP at 1.1 Å, O at 1.7 Å (the cut goes through a plane of O₂, and leaves it partly filled, with O)", "on_the_relaxed_bare_face": "each element's outermost atom lies at a depth of 0.0 Å for O, 1.0 Å for P and 1.5 Å for B", "hse06_gap_eV": 9.64, "r2scan_rvv10_gap_without_spin_orbit_coupling_eV": 8.28, "spin_orbit_coupling_included": false, "bare_ionisation_energy_eV": 11.68, "bare_electron_affinity_eV": 2.04}, "film": {"formula": "YbSi2", "space_group": "P6/mmm", "lattice_lengths_A": [3.996, 3.996, 4.191], "face": "(11-20)", "cells_in_the_ending": 1, "outer_planes_before_relaxing": "YbSi₂, YbSi₂ at 2.0 Å", "on_the_relaxed_bare_face": "each element's outermost atom lies at a depth of 0.0 Å for Si and 0.2 Å for Yb", "note": "The lattice lengths are the unstrained crystal's, and the bare levels the strained film's.", "bare_work_function_eV": 4.03}, "fit": "1 cell of YbSi₂(11-20) on 1 of BPO₄(100), with [0001] along [010], in 28.6 Å² and 72 atoms; the film is strained by +2.8% and −3.9% in the plane and +1.6% along its normal", "values": {"electron_barrier_eV": 1.13, "hole_barrier_eV": 8.51, "work_of_separation_J_per_m2": 0.49, "shortest_distance_across_A": 2.45, "interface_dipole_eV": 0.86}, "standard_errors": {}, "definitions": {"electron_barrier_eV": "The substrate's conduction edge less the Fermi level.", "hole_barrier_eV": "The Fermi level less the substrate's valence edge.", "work_of_separation_J_per_m2": "The energy to part the interface into two relaxed slabs, with the film still strained.", "shortest_distance_across_A": "The shortest distance between an atom of the substrate and one of the film.", "interface_dipole_eV": "How far joining raises the film's levels against the substrate's, from where a common vacuum level puts them."}, "search": ["the learned potential PET-MAD, with D3's dispersion, relaxed 32 placings, and has a work of separation of 1.05 J/m² for this one", "BPO₄ ends, before relaxing and in one cell of its face, in O, O at 0.5 Å, BP at 1.1 Å, O at 1.7 Å (the cut goes through a plane of O₂, and leaves it partly filled, with O)", "YbSi₂ ends, before relaxing and in one cell of its face, in YbSi₂, YbSi₂ at 2.0 Å", "the potential has no spin, and was given Ca in place of Yb"], "other_endings": [], "bonding": "shortest distance across 2.45 Å (Yb–O, the film's atom first); contacts within 1.17 times their covalent radii and 0.7 Å of both atoms' shortest: Yb–O 3.5 per nm² at 2.45 Å", "structure": {"cell_A": [[4.308, 0.0, 0.0], [0.0, 6.648, 0.0], [0.0, 0.0, 46.08]], "symbols": "O O B P O O O O B P O O O O B P O O O O B P O O O O B P O O O O B P O O O O B P O O O O B P O O O O B P O O Yb Si Si Yb Si Si Yb Si Si Yb Si Si Yb Si Si Yb Si Si", "substrate_atoms": 54, "positions_from_the_learned_potential_A": [[2.77, 2.58, 6.75], [0.93, 0.88, 7.36], [0.09, 0.28, 8.25], [2.16, 1.77, 7.79], [3.11, 0.65, 8.45], [0.59, 5.86, 8.98], [1.56, 2.47, 9.06], [3.19, 4.14, 9.47], [2.15, 3.3, 10.06], [4.29, 4.97, 10.1], [1.11, 4.14, 10.69], [2.77, 2.51, 11.13], [3.69, 5.83, 11.22], [1.04, 0.82, 11.63], [4.31, 0.0, 12.26], [2.15, 1.67, 12.25], [3.27, 0.82, 12.88], [0.62, 5.83, 13.3], [1.53, 2.51, 13.37], [3.2, 4.14, 13.79], [2.15, 3.32, 14.41], [0.0, 4.99, 14.41], [1.11, 4.14, 15.03], [2.77, 2.51, 15.45], [3.69, 5.83, 15.53], [1.04, 0.82, 15.95], [0.0, 0.0, 16.57], [2.15, 1.66, 16.57], [3.27, 0.82, 17.19], [0.62, 5.83, 17.61], [1.53, 2.51, 17.68], [3.2, 4.14, 18.1], [2.15, 3.32, 18.72], [0.0, 4.99, 18.72], [1.11, 4.14, 19.34], [2.77, 2.51, 19.76], [3.69, 5.83, 19.83], [1.04, 0.82, 20.26], [4.3, 0.01, 20.84], [2.16, 1.66, 20.86], [3.27, 0.81, 21.51], [0.63, 5.83, 21.92], [1.53, 2.49, 22.01], [3.2, 4.12, 22.43], [2.15, 3.29, 23.03], [0.03, 4.95, 22.99], [1.12, 4.13, 23.67], [2.76, 2.48, 24.1], [3.72, 5.81, 24.16], [1.2, 0.62, 24.65], [4.23, 0.21, 24.86], [2.17, 1.71, 25.28], [3.4, 0.85, 25.76], [1.56, 2.47, 26.38], [1.46, 6.14, 39.29], [3.62, 1.67, 39.33], [3.62, 3.97, 39.32], [1.46, 2.82, 37.3], [3.61, 4.99, 37.24], [3.61, 0.64, 37.25], [1.47, 6.13, 35.15], [3.64, 1.67, 35.18], [3.61, 3.95, 35.18], [1.47, 2.81, 33.16], [3.84, 5.0, 33.14], [3.39, 0.61, 33.14], [1.46, 6.14, 31.0], [3.77, 1.68, 31.11], [3.47, 3.96, 31.09], [1.46, 2.83, 28.6], [3.65, 5.0, 29.03], [3.59, 0.66, 29.06]], "relaxed_positions_A": [[2.77, 2.58, 6.75], [0.93, 0.88, 7.36], [0.09, 0.28, 8.25], [2.16, 1.77, 7.79], [3.11, 0.65, 8.45], [0.59, 5.86, 8.98], [1.56, 2.47, 9.06], [3.19, 4.14, 9.47], [2.15, 3.3, 10.06], [4.29, 4.97, 10.1], [1.11, 4.14, 10.69], [2.77, 2.51, 11.13], [3.69, 5.83, 11.22], [1.04, 0.82, 11.63], [4.31, 0.0, 12.26], [2.15, 1.67, 12.25], [3.27, 0.82, 12.88], [0.62, 5.83, 13.3], [1.53, 2.51, 13.37], [3.2, 4.14, 13.79], [2.15, 3.32, 14.41], [0.0, 4.99, 14.41], [1.11, 4.14, 15.03], [2.77, 2.51, 15.45], [3.69, 5.83, 15.53], [1.04, 0.82, 15.95], [0.0, 0.0, 16.57], [2.15, 1.66, 16.57], [3.27, 0.82, 17.19], [0.62, 5.83, 17.61], [1.53, 2.51, 17.68], [3.2, 4.14, 18.1], [2.15, 3.32, 18.72], [0.0, 4.99, 18.72], [1.11, 4.14, 19.34], [2.77, 2.51, 19.76], [3.69, 5.83, 19.83], [1.04, 0.82, 20.26], [4.31, 0.0, 20.87], [2.15, 1.67, 20.89], [3.27, 0.82, 21.5], [0.62, 5.83, 21.92], [1.53, 2.5, 22.0], [3.18, 4.15, 22.45], [2.15, 3.3, 23.08], [0.01, 4.97, 23.04], [1.11, 4.14, 23.67], [2.74, 2.49, 24.1], [3.72, 5.85, 24.17], [1.23, 0.62, 24.7], [4.26, 0.25, 24.92], [2.17, 1.74, 25.35], [3.43, 0.91, 25.76], [1.56, 2.53, 26.4], [1.48, 6.16, 39.04], [3.63, 1.68, 39.07], [3.64, 3.99, 39.06], [1.48, 2.83, 37.04], [3.63, 5.01, 36.99], [3.63, 0.66, 36.99], [1.49, 6.15, 34.9], [3.66, 1.69, 34.92], [3.63, 3.96, 34.92], [1.49, 2.82, 32.96], [3.82, 5.0, 32.89], [3.45, 0.62, 32.92], [1.49, 6.14, 30.85], [3.76, 1.68, 30.91], [3.54, 3.97, 30.84], [1.49, 2.81, 28.84], [3.67, 4.98, 28.74], [3.62, 0.66, 28.85]], "largest_force_eV_per_A": 0.065}, "notes_on_the_results": {"known_limit": "Against measurements of liquid metals on crystals with a gap, this method's works of separation did worse than predicting no change. They are those of ideal, clean faces, and can be many times the measured ones, above all on diamond, SiC and nitrides. Our DFT code often warns that a k-mesh, which is shifted off Γ, lacks the crystal's symmetry. For 107 bulk crystals with that warning, the HSE06 gaps were within 0.1 eV of VASP's. Its effect on the slabs is untested. ", "warnings": ["BPO₄'s bare levels, and so the dipole, are those of its partly filled plane, and may be far from a real surface's. So may the line-up, where the crystals hardly bond."]}, "run_times": ["structure search with the learned potential PET-MAD and D3 (72 atoms): 188 s on 16 vCPUs (Intel Xeon).", "r²SCAN+rVV10 potentials and edges of a bulk crystal in our DFT code (6 atoms): 7 s on 16 vCPUs (AMD EPYC).", "HSE06 band edges of a bulk crystal in our DFT code (6 atoms): 7 s on 16 vCPUs (AMD EPYC).", "r²SCAN+rVV10 relaxation of a slab in our DFT code, 2 runs (18 to 72 atoms): 64 to 929 s each on 16 vCPUs (Intel Xeon).", "r²SCAN+rVV10 single point of a slab in our DFT code, 2 runs (18 to 72 atoms): 47 to 710 s each on 16 vCPUs (Intel Xeon).", "r²SCAN+rVV10 relaxation of a slab in our DFT code (54 atoms): 50 s on 16 vCPUs (Intel Xeon).", "r²SCAN+rVV10 single point of a slab in our DFT code (54 atoms): 68 s on 16 vCPUs (Intel Xeon)."]}